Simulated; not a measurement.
{"reaction": "Al(CH3CH(CH3)O)(CH3)2 + Si(OOH)(OSiH3)3 → Al(OOSi(OSiH3)3)(CH3CH(CH3)O)(CH3) + CH4", "site": "Si(OOH)(OSiH3)3 stands for a hydroperoxide. The surface is silica.", "what": "Exchange. It breaks Al–C and H–O, and makes Al–O and H–C.", "abbreviations": {"CH3CH(CH3)O": "isopropoxide"}, "about": "In area-selective deposition, unwanted growth often starts at a few sites or flaws of the surface that should stay bare. This is one first reaction at such a site, of a precursor, a fragment of one, an inhibitor, a co-reactant or a by-product. The second reactant is a small molecule that stands for one site of a surface, and its other groups only cap the bonds that would go on into the solid. It's free in the gas, so it lacks the solid's stiffness, crowding and neighbouring sites, and a cap that bends round and binds can set a value or a trend. Each molecule is taken as a monomer, though some dimerise, as many of Al's do. The entropies and rates are those of two free molecules, so they don't give a chance of sticking to a surface. The reaction was listed by rule, so the same pair may react faster in another way, and its molecules may never have been made. A complex may be held by a cap, and needn't be the lowest. Formulas show which atoms were joined at the start, and no multiple bonds.", "method": {"program": "PySCF 2.15.1, in Gaussian basis sets with density fitting. Elements beyond Kr have scalar-relativistic core potentials, and lighter ones no relativity.", "search": "The learned potential OrbMol-v2 searched each molecule's shapes, conformers and spins. It sought the path from random guesses with the bonds half made, and by drawing the free molecules together, and followed each saddle down on both sides. Isomers of one complex are taken to interconvert freely.", "structures": "The lowest few forms of each molecule and the lowest path's saddles were relaxed in ωB97X-D3(BJ), in def2-TZVP with def2-SVP on C and H. So were that path's intermediates, and the reactants' complex and the deepest one where the potential binds them by over 34 kJ/mol, in one whole spin. That functional also gave the harmonic vibrations (by finite differences), the dipoles, the Mayer bond orders and the Hirshfeld charges, whose free atoms are spherical, spin-restricted Hartree–Fock ones.", "energies": "Single points on those structures in def2-TZVPD, with no counterpoise correction. ωB97M-V is the main method, and each molecule has the spin that is lowest in it. Open shells are unrestricted, and so is a singlet saddle, pair's complex or molecule with a partly filled d shell, where ωB97X-D3(BJ) finds that lower. Those states were tested for stability only in that functional, from which the others start. The d⁰ molecules of Cr, Ru and Os were tested too, unless a doubt says otherwise, but are taken as open shells only where all four functionals prefer that by 8 kJ/mol or more, since exact exchange favours it. Other singlet molecules are restricted and untested. r²SCAN has no exact exchange, and usually puts barriers too low. Spin–orbit coupling is left out, but for the levels of free O, OH and halogen atoms, which are from separate first-order PBE0 runs in our DFT code.", "thermal_terms": "Ideal gases at 1 bar, of rigid rotors with unscaled harmonic vibrations, each in one conformer. The entropy of modes under about 100 cm⁻¹ is damped by Grimme's formula. All the methods share these terms.", "rates": "Transition-state theory from the free reactants over each saddle, with Eckart's tunnelling. That is in series with their meeting, as hard spheres 5 Å across, and with the products' parting, by detailed balance with such a meeting (or for a single product, with its falling apart at kT/h). They're forward rates, in the limit of high pressure, with any complex in a steady state. An error of 10 kJ/mol changes one eightfold at 300 °C. The shared entropies' error can be tenfold too, and isn't in the spread."}, "known_errors": ["Against measurements on small molecules, ωB97M-V missed three of our five marks. Its reaction enthalpies are off by 7 kJ/mol on average (8%) in 27 cases with no transition metal, which passed, and by 20 (24%) in 14 with one, which missed. Its 16 rates of abstraction are off threefold on average, which passed. Its 12 other rates are off twentyfold, and their changes between like cases by 106%, which missed. The worst are its only two of transition metals: Ti(NMe2)4 with NH3 is ten million times too slow, for no known reason, and Fe(CO)4 with H2, which changes spin, 20,000 times too fast. Its 20 activation energies are off by 7 kJ/mol (42%), which missed. In that order CCSD(T), which lacks that Ti case, is off by 6%, 16%, elevenfold, eightfold and 21%. Four more cases have no calculated rate. Nearly all the rates are of silanes and germanes, and none is of Mo, W, Ru, Rh or Ir, nor of an exchange between centres, a silylation, an addition to an oxo or a transfer of O.", "In 47 random cases with a rate, most of them small, a separate search from other random starts gave one over ten times higher in 1 (2%), by 300,000 times, and over ten times lower in 2.", "DFT refines only the potential's lowest saddle for a stage, unless that fails. ", "No site's model was checked against a measurement on a surface. So a small difference between two sites may be chance."], "molecules": {"Al(CH3CH(CH3)O)(CH3)2": {"spin": "singlet", "reacting_bonds": ["Al–C 1.95 Å, order 1.08"], "charges_e": ["Al +0.61"], "dipole_D": 0.99, "symmetry_number": 1}, "Si(OOH)(OSiH3)3": {"spin": "singlet", "reacting_bonds": ["H–O 0.97 Å, order 0.96"], "dipole_D": 1.13, "symmetry_number": 1}, "Al(OOSi(OSiH3)3)(CH3CH(CH3)O)(CH3)": {"spin": "singlet", "reacting_bonds": ["Al–O 1.81 Å, order 0.81"], "charges_e": ["Al +0.53"], "dipole_D": 2.98, "symmetry_number": 1}, "CH4": {"spin": "singlet", "reacting_bonds": ["H–C 1.10 Å, order 1.00"], "dipole_D": 0.0, "symmetry_number": 12}}, "reaction_enthalpy_at_298_K_kJ_mol": {"ωB97M-V": -193.1, "PW6B95-D3(BJ)": -201.6, "PBE0-D3(BJ)": -185.9, "r²SCAN-D4": -195.9, "range": "15.7 kJ/mol, 8% of their mean size", "signs": "agree"}, "of_which_zero_point_kJ_mol": 2.8, "reaction_entropy_at_298_K_J_mol_K": -111.4, "ωB97M-V_reaction_free_energy_at_1_bar_kJ_mol": {"100 °C": -151.9, "200 °C": -141.2, "300 °C": -130.6, "400 °C": -120.1}, "paths": [{"whole_spin": "singlet", "tries": 224, "path": "The lowest found. A lower one may exist.", "stages": [{"saddle_between": "the reactants' complex and the products' complex, by descents on the potential, whose saddle is like this one", "imaginary_mode_cm-1": "1189i", "enthalpy_over_the_free_reactants_at_298_K_kJ_mol": {"ωB97M-V": -32.3, "PW6B95-D3(BJ)": -40.6, "PBE0-D3(BJ)": -42.2, "r²SCAN-D4": -49.9, "range": "17.6 kJ/mol, 43% of their mean size", "signs": "agree"}, "of_which_zero_point_kJ_mol": 3.6, "entropy_at_298_K_J_mol_K": -279.1, "parting": ["Al–C 2.12 Å, order 0.74", "H–O 1.24 Å, order 0.42"], "forming": ["Al–O 2.13 Å, order 0.39", "H–C 1.41 Å, order 0.44"], "other_bonds_between_the_two": ["Al–H 1.84 Å, order 0.14", "Al–O 1.87 Å, order 0.61", "O–Si 1.95 Å, order 0.55"], "charge_on_the_first_reactants_atoms_e": 0.17, "structure_Å": "Al 0.00 0.00 0.00; C 0.04 1.10 1.81; H -0.66 1.90 1.52; H 0.76 1.57 2.50; H -0.50 0.35 2.41; C 0.41 -1.90 0.16; H -0.23 -2.38 0.92; H 1.46 -2.07 0.44; H 0.23 -2.43 -0.79; C -3.10 -1.74 -0.72; H -2.39 -2.41 -0.21; H -4.12 -2.14 -0.57; H -2.88 -1.76 -1.80; C -3.01 -0.32 -0.18; H -3.76 0.31 -0.70; C -3.26 -0.25 1.32; H -2.54 -0.89 1.86; H -3.16 0.78 1.68; H -4.28 -0.61 1.55; O -1.74 0.25 -0.49; O 2.03 0.61 0.19; H 1.22 0.85 1.09; O 2.19 1.98 -0.28; Si 1.55 1.88 -1.79; O 1.32 3.37 -2.33; Si 0.93 4.20 -3.70; H 0.89 3.27 -4.86; H -0.39 4.85 -3.52; H 1.97 5.23 -3.92; O 2.43 1.00 -2.81; Si 3.17 -0.47 -2.77; H 4.33 -0.45 -1.85; H 2.19 -1.50 -2.34; H 3.63 -0.76 -4.15; O 0.11 1.09 -1.52; Si -1.54 1.36 -2.08; H -2.38 2.39 -1.40; H -1.03 2.18 -3.24; H -2.27 0.31 -2.84"}]}], "rates": {"°C": [100, 200, 300, 400], "log10_rate_constant_cm3_per_molecule_and_s": {"ωB97M-V": [-16.3, -16.9, -17.2, -17.4], "PW6B95-D3(BJ)": [-15.1, -16.0, -16.5, -16.8], "PBE0-D3(BJ)": [-14.9, -15.8, -16.3, -16.6], "r²SCAN-D4": [-13.8, -15.0, -15.6, -16.1], "range": [2.5, 1.9, 1.6, 1.3]}, "ωB97M-V_log10_chance_per_collision": [-6.7, -7.4, -7.7, -8.0], "ωB97M-V_limited_at_300_°C_by": "a saddle", "ωB97M-V_tunnelling_factor_at_the_highest_saddle": [1.0, 1.0, 1.0, 1.0]}, "doubts": ["Some of these results are doubtful; see the notes after them."], "notes_on_the_results": {"doubts": ["In the product the new group has bent back and binds the metal again (Al–O 1.96 Å, order 0.49), which lowers its enthalpy and entropy. A surface may not allow that, unless it's by a neighbouring group of the site itself.", "The highest saddle is also held by another of the model's groups (Al–O 1.87 Å, order 0.61; O–Si 1.95 Å, order 0.55). Unless that is a neighbouring group of the site itself, a surface may not offer it, so the saddle may lie too low.", "Its highest saddle lies below the free reactants in electronic energy, where transition-state theory overstates the rate. No barrier was sought on the way into the complex before it."]}, "run_times": ["search over shapes, conformers and spins, with the learned potential OrbMol-v2, 3 runs (5 to 20 atoms): 9 to 123 s each on 4 vCPUs (AMD EPYC, Intel Xeon).", "ωB97X-D3(BJ) relaxations and vibrations, and single points in four functionals, in PySCF (20 atoms): 726 s on 8 vCPUs (AMD EPYC).", "ωB97X-D3(BJ) relaxations and vibrations, and single points in four functionals, in PySCF (19 atoms): 965 s on 16 vCPUs (AMD EPYC).", "search over shapes, conformers and spins, with the learned potential OrbMol-v2 (34 atoms): 376 s on 16 vCPUs (AMD EPYC).", "ωB97X-D3(BJ) relaxations and vibrations, and single points in four functionals, in PySCF (34 atoms): 4,089 s on 32 vCPUs (AMD EPYC).", "ωB97X-D3(BJ) relaxations and vibrations, and single points in four functionals, in PySCF (5 atoms): 15 s on 4 vCPUs (AMD EPYC).", "search for a reaction's path, with the learned potential OrbMol-v2, 2 runs (39 atoms): 2,095 to 2,424 s each on 16 vCPUs (AMD EPYC).", "ωB97X-D3(BJ) saddle search and vibrations, and single points in four functionals, in PySCF (39 atoms): 9,428 s on 32 vCPUs (AMD EPYC).", "ωB97X-D3(BJ) relaxation of a complex, its vibrations, and single points in four functionals, in PySCF (39 atoms): 10,116 s on 32 vCPUs (AMD EPYC)."]}